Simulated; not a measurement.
{"formula": "Y5RuSb2", "space_group": "Pnma", "property": "orbital make-up of the electronic states", "method": {"name": "r²SCAN+rVV10, with Löwdin's projections of the states", "program": "our DFT code", "known_error": "In our tests on 61 crystals, our DFT code and VASP agreed within 0.05 eV on a centre and 1 point on a share nine times in ten, but another choice of orbitals often changes a share by 10 to 60% of itself, and typically moves a centre by 0.1 eV, or by 0.3 for an early metal's d and 0.7 for a metal's p."}, "notes": ["Our DFT code projects the states on free atoms' orbitals, made orthogonal by Löwdin's method, and our own script averages over energy, so counts and shares are approximate.", "A shell's centre is the mean energy of the middle 80% of its filled states, over all its element's atoms, and its marks are the means around their 10% and 90% points. Its count includes its share of the bonds, so a formally empty shell has one too.", "Energies are from the Fermi level, and states are counted down to −12 eV, or −17 for Y 4d, Sb 5s and Sb 5p. A shell may have gaps between its marks, so its centre is a mean and needn't be a level. Weight in a distant band can pull a mark far out, and the centre too.", "Densities of states are of both spins, and are converged to about 5%, except beside narrow peaks and in dips. Those at the Fermi level are averaged over about 0.1 eV, so beside a steep edge they take in its tail.", "The rest of the states lies in shells that aren't named, such as most elements' outer s, or in no orbital, as between the atoms. Most metals' empty p shells aren't projected on, so their neighbours' counts and shares take in part of that weight.", "The d shell of Y is wide enough to take in part of the neighbours' states, so its weight in the filled states and at the Fermi level can be too high.", "These states are calculated without spin–orbit coupling, which would split Sb 5p."], "structure": {"cell": {"a": 12.212, "b": 8.889, "c": 7.851}, "sites": [["Y", "4c", 0.0027, 0.25, 0.0446], ["Y", "4c", 0.1954, 0.25, 0.6312], ["Y", "4c", 0.2914, 0.25, 0.1593], ["Y", "8d", 0.0673, 0.5357, 0.3217], ["Ru", "4c", 0.0106, 0.25, 0.4316], ["Sb", "8d", 0.1718, 0.0064, 0.9333]], "relaxed_in": "r²SCAN+rVV10", "starting_structure": "a guess, made by putting other elements into another crystal's structure, and relaxing or resizing it with learned potentials"}, "values": {"filled_shells": {"Y 4d": {"electrons_per_atom": 2.1, "centre_eV": -2.0, "lower_mark_eV": -5.2, "upper_mark_eV": -0.2}, "Ru 4d": {"electrons_per_atom": 7.5, "centre_eV": -2.05, "lower_mark_eV": -2.6, "upper_mark_eV": -1.6}, "Sb 5s": {"electrons_per_atom": 1.5, "centre_eV": -9.89, "lower_mark_eV": -10.3, "upper_mark_eV": -8.9}, "Sb 5p": {"electrons_per_atom": 3.9, "centre_eV": -3.12, "lower_mark_eV": -4.4, "upper_mark_eV": -1.8}}, "states_at_the_fermi_level_per_eV_per_atom": 0.73, "mean_states_per_eV_per_atom_in_ranges_from_the_fermi_level": {"−1.5 to 0 eV": 0.42, "−0.3 to 0 eV": 0.78, "0 to 0.3 eV": 0.73, "0 to 1.5 eV": 0.8}, "shares_at_the_fermi_level_percent": {"Y 4d": 74, "Ru 4d": 5, "Sb 5p": 5, "the rest": 16}, "states_at_the_fermi_level_per_eV_per_atom_of_its_element": {"Y 4d": 0.86, "Ru 4d": 0.28, "Sb 5s": 0.012, "Sb 5p": 0.13}}, "ground_state": {"method": "r²SCAN+rVV10", "program": "our DFT code", "energy_above_hull_meV_per_atom": 0, "magnetic_order": "none"}, "notes_on_the_results": {"notes": ["Within 1.5 eV of the Fermi level the density of states, per eV and atom and averaged over about 0.1 eV, is highest (1.14) at +1.10 eV. Unaveraged, it is under 0.002, as in a gap or a very light band, from about −1.42 to −1.22 eV."]}, "run_times": {"this_property": ["Our DFT code, r²SCAN+rVV10 single point with density of states (32 atoms, 60 k-points, 432-point k-mesh for the density of states): 5.0 min on 16 vCPUs (Intel Xeon)."]}}